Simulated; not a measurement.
{"formula": "Y2RhIrGa2", "space_group": "Pmc2_1", "property": "Bader charges", "method": {"name": "r²SCAN, with Bader's analysis of the density", "program": "our DFT code", "known_error": "In our tests on over 100 crystals, our DFT code's and VASP's mean charges of an element differed by 0.01 e in the median, and by about 0.3 e at most, in perchlorates, where our DFT code's match a calculation with all the electrons."}, "notes": ["A Bader charge is not an oxidation state: in a salt it's usually smaller, and in an alloy it also counts how the atoms share the space.", "Our own script averages the atoms' charges, and gives any maximum of the density on a bond between two like atoms of a non-metal or metalloid to those atoms.", "Electrons between the atoms, as in an electride, count as an atom's unless the density has a maximum there.", "The values leave out spin–orbit coupling."], "structure": {"cell": {"a": 4.467, "b": 7.214, "c": 7.065}, "sites": [["Y", "2a", 0, 0.0561, 0], ["Y", "2b", 0.5, 0.4443, 0.0288], ["Rh", "2a", 0, 0.3154, 0.6745], ["Ir", "2b", 0.5, 0.1832, 0.3503], ["Ga", "2a", 0, 0.3539, 0.3152], ["Ga", "2b", 0.5, 0.1451, 0.71]], "relaxed_in": "r²SCAN", "starting_structure": "a guess, made by putting other elements into another crystal's structure, and relaxing or resizing it with learned potentials"}, "values": {"mean_charges_e": {"Y": 1.68, "Rh": -1.37, "Ir": -1.8, "Ga": -0.1}, "mean_basin_volumes_Å3": {"Y": 15.3, "Rh": 23.6, "Ir": 26.4, "Ga": 16.7}}, "ground_state": {"method": "r²SCAN", "program": "our DFT code", "energy_above_hull_meV_per_atom": 0, "magnetic_order": "none"}, "run_times": {"this_property": ["Our DFT code, r²SCAN single point with Bader charges (12 atoms, 400 k-points): 26 s on 16 vCPUs (AMD EPYC)."]}}